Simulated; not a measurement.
{"series": "In as a solute at steps", "what_changes": "the surface and its step", "about": "These values are gathered from the members' own records, and the series may have further members that aren't given here. A pair of members is compared in the methods that have both. The methods disagree on it if two put it in opposite orders, each by more than any stated margin, and it's otherwise too close to tell if one is within that margin. Signs are counted likewise. A percentage is null where the mean size is within the margin. Agreement between methods doesn't show that they're right.", "quantities": [{"quantity": "the binding to the step, in eV", "methods_and_checks": [{"for": ["the A step (close-packed, with a square microfacet) on Cu(111)", "the B step (close-packed, with a triangular microfacet) on Cu(111)", "the step along [011] on Cu(100)"], "about": "Single points in VASP on PBEsol's structures, each stretched to the method's own bulk lattice, at 0 K and with no reconstruction. The k-mesh is about 1.4 times as dense each way as our usual one. The method missed our check of whether guests gather at steps: r²SCAN+rVV10 matched 27 of 29 observations on our usual k-mesh, but so does always guessing steps. The cell's size is the largest numerical error that we found. In PBEsol tests of guests on Cu, Mo and Ru, terraces about 1.5 times as wide moved the binding by 0.01 to 0.12 eV, which is 5 to 40% of those over 0.1 eV."}, {"for": ["the A step (close-packed, with a square microfacet) on Pd(111)", "the A step (close-packed, with a square microfacet) on Ru(0001)", "the B step (close-packed, with a triangular microfacet) on Ir(111)", "the B step (close-packed, with a triangular microfacet) on Pd(111)", "the B step (close-packed, with a triangular microfacet) on Rh(111)", "the B step (close-packed, with a triangular microfacet) on Ru(0001)", "the step along [1-11] on Mo(110)", "the step along [1-11] on W(110)"], "about": "Single points in VASP on PBEsol's structures, each stretched to the method's own bulk lattice, at 0 K and with no reconstruction. The method missed our check of whether guests gather at steps: r²SCAN+rVV10 matched 27 of 29 observations on our usual k-mesh, but so does always guessing steps. The cell's size is the largest numerical error that we found. In PBEsol tests of guests on Cu, Mo and Ru, terraces about 1.5 times as wide moved the binding by 0.01 to 0.12 eV, which is 5 to 40% of those over 0.1 eV."}, {"for": ["the B step (close-packed, with a triangular microfacet) on Al(111)"], "about": "Single points in VASP on PBEsol's structures, each stretched to the method's own bulk lattice, at 0 K and with no reconstruction. The k-mesh is about 1.7 times as dense each way as our usual one. The method missed our check of whether guests gather at steps: r²SCAN+rVV10 matched 27 of 29 observations on our usual k-mesh, but so does always guessing steps. The cell's size is the largest numerical error that we found. In PBEsol tests of guests on Cu, Mo and Ru, terraces about 1.5 times as wide moved the binding by 0.01 to 0.12 eV, which is 5 to 40% of those over 0.1 eV."}, {"for": ["the B step (close-packed, with a triangular microfacet) on fcc Co(111)"], "about": "Single points in VASP on PBEsol's structures, each stretched to the method's own bulk lattice, at 0 K and with no reconstruction. The method missed our check of whether guests gather at steps: r²SCAN+rVV10 matched 27 of 29 observations on our usual k-mesh, but so does always guessing steps. The cell's size is the largest numerical error that we found. In PBEsol tests of guests on Cu, Mo and Ru, terraces about 1.5 times as wide moved the binding by 0.01 to 0.12 eV, which is 5 to 40% of those over 0.1 eV. For cobalt, r²SCAN+rVV10 may be unreliable. Unlike PBEsol, RPBE and the LDA, it puts the fcc crystal below the hcp one in our runs, and its energies of steps on fcc Co(100) are 53 to 71% above PBEsol's."}], "members": [{"member": "the A step (close-packed, with a square microfacet) on Cu(111)", "note": "The binding is unusually sensitive to the k-mesh.", "r²SCAN+rVV10": 0.11, "PBEsol": 0.11, "RPBE": 0.08}, {"member": "the A step (close-packed, with a square microfacet) on Pd(111)", "note": "This metal is nearly magnetic, and spin wasn't tried, so r²SCAN+rVV10's values may not be of its lowest state.", "r²SCAN+rVV10": -0.01, "PBEsol": 0.03, "RPBE": -0.04}, {"member": "the A step (close-packed, with a square microfacet) on Ru(0001)", "r²SCAN+rVV10": 0.26, "PBEsol": 0.31, "RPBE": 0.26}, {"member": "the B step (close-packed, with a triangular microfacet) on Al(111)", "r²SCAN+rVV10": 0.31, "PBEsol": 0.26, "RPBE": 0.31}, {"member": "the B step (close-packed, with a triangular microfacet) on Cu(111)", "note": "The binding is unusually sensitive to the k-mesh.", "r²SCAN+rVV10": 0.13, "PBEsol": 0.13, "RPBE": 0.1}, {"member": "the B step (close-packed, with a triangular microfacet) on Ir(111)", "r²SCAN+rVV10": 0.62, "PBEsol": 0.66, "RPBE": 0.56}, {"member": "the B step (close-packed, with a triangular microfacet) on Pd(111)", "note": "This metal is nearly magnetic, and spin wasn't tried, so r²SCAN+rVV10's values may not be of its lowest state.", "r²SCAN+rVV10": 0.06, "PBEsol": 0.09, "RPBE": 0.05}, {"member": "the B step (close-packed, with a triangular microfacet) on Rh(111)", "note": "This metal is nearly magnetic, and spin wasn't tried, so r²SCAN+rVV10's values may not be of its lowest state.", "r²SCAN+rVV10": 0.32, "PBEsol": 0.36, "RPBE": 0.29}, {"member": "the B step (close-packed, with a triangular microfacet) on Ru(0001)", "r²SCAN+rVV10": 0.21, "PBEsol": 0.26, "RPBE": 0.22}, {"member": "the B step (close-packed, with a triangular microfacet) on fcc Co(111)", "r²SCAN+rVV10": 0.38, "PBEsol": 0.34, "RPBE": 0.33}, {"member": "the step along [011] on Cu(100)", "r²SCAN+rVV10": 0.08, "PBEsol": 0.08, "RPBE": 0.08}, {"member": "the step along [1-11] on Mo(110)", "r²SCAN+rVV10": 0.14, "PBEsol": 0.13, "RPBE": 0.12}, {"member": "the step along [1-11] on W(110)", "r²SCAN+rVV10": 0.36, "PBEsol": 0.36, "RPBE": 0.38}], "agreement": {"margin": 0.05, "all methods": {"on_each_member's_sign": {"agree": 11, "disagree": 0, "too_close_to_tell": 2}, "on_each_pair's_order": {"agree": 55, "disagree": 0, "too_close_to_tell": 23}}, "PBEsol against r²SCAN+rVV10": {"on_each_member's_sign": {"agree": 12, "disagree": 0, "too_close_to_tell": 1}, "on_each_pair's_order": {"agree": 56, "disagree": 0, "too_close_to_tell": 22}, "mean_difference": 0.0115, "mean_absolute_difference_as_percent_of_the_mean_size": 11.7, "mean_absolute_difference_in_changes_between_members_as_percent_of_their_mean_size": 19.4}, "RPBE against r²SCAN+rVV10": {"on_each_member's_sign": {"agree": 11, "disagree": 0, "too_close_to_tell": 2}, "on_each_pair's_order": {"agree": 60, "disagree": 0, "too_close_to_tell": 18}, "mean_difference": -0.0177, "mean_absolute_difference_as_percent_of_the_mean_size": 9.7, "mean_absolute_difference_in_changes_between_members_as_percent_of_their_mean_size": 14.1}}}, {"quantity": "the energy in the edge, relative to that in the terrace, in eV", "methods_and_checks": [{"for": ["the A step (close-packed, with a square microfacet) on Cu(111)", "the B step (close-packed, with a triangular microfacet) on Cu(111)", "the step along [011] on Cu(100)"], "about": "Single points in VASP on PBEsol's structures, each stretched to the method's own bulk lattice, at 0 K and with no reconstruction. The k-mesh is about 1.4 times as dense each way as our usual one. The method missed our check of whether guests gather at steps: r²SCAN+rVV10 matched 27 of 29 observations on our usual k-mesh, but so does always guessing steps. The cell's size is the largest numerical error that we found. In PBEsol tests of guests on Cu, Mo and Ru, terraces about 1.5 times as wide moved the binding by 0.01 to 0.12 eV, which is 5 to 40% of those over 0.1 eV."}, {"for": ["the A step (close-packed, with a square microfacet) on Pd(111)", "the A step (close-packed, with a square microfacet) on Ru(0001)", "the B step (close-packed, with a triangular microfacet) on Ir(111)", "the B step (close-packed, with a triangular microfacet) on Pd(111)", "the B step (close-packed, with a triangular microfacet) on Rh(111)", "the B step (close-packed, with a triangular microfacet) on Ru(0001)", "the step along [1-11] on Mo(110)", "the step along [1-11] on W(110)"], "about": "Single points in VASP on PBEsol's structures, each stretched to the method's own bulk lattice, at 0 K and with no reconstruction. The method missed our check of whether guests gather at steps: r²SCAN+rVV10 matched 27 of 29 observations on our usual k-mesh, but so does always guessing steps. The cell's size is the largest numerical error that we found. In PBEsol tests of guests on Cu, Mo and Ru, terraces about 1.5 times as wide moved the binding by 0.01 to 0.12 eV, which is 5 to 40% of those over 0.1 eV."}, {"for": ["the B step (close-packed, with a triangular microfacet) on Al(111)"], "about": "Single points in VASP on PBEsol's structures, each stretched to the method's own bulk lattice, at 0 K and with no reconstruction. The k-mesh is about 1.7 times as dense each way as our usual one. The method missed our check of whether guests gather at steps: r²SCAN+rVV10 matched 27 of 29 observations on our usual k-mesh, but so does always guessing steps. The cell's size is the largest numerical error that we found. In PBEsol tests of guests on Cu, Mo and Ru, terraces about 1.5 times as wide moved the binding by 0.01 to 0.12 eV, which is 5 to 40% of those over 0.1 eV."}, {"for": ["the B step (close-packed, with a triangular microfacet) on fcc Co(111)"], "about": "Single points in VASP on PBEsol's structures, each stretched to the method's own bulk lattice, at 0 K and with no reconstruction. The method missed our check of whether guests gather at steps: r²SCAN+rVV10 matched 27 of 29 observations on our usual k-mesh, but so does always guessing steps. The cell's size is the largest numerical error that we found. In PBEsol tests of guests on Cu, Mo and Ru, terraces about 1.5 times as wide moved the binding by 0.01 to 0.12 eV, which is 5 to 40% of those over 0.1 eV. For cobalt, r²SCAN+rVV10 may be unreliable. Unlike PBEsol, RPBE and the LDA, it puts the fcc crystal below the hcp one in our runs, and its energies of steps on fcc Co(100) are 53 to 71% above PBEsol's."}], "members": [{"member": "the A step (close-packed, with a square microfacet) on Cu(111)", "note": "The binding is unusually sensitive to the k-mesh.", "r²SCAN+rVV10": -0.11, "PBEsol": -0.11, "RPBE": -0.08}, {"member": "the A step (close-packed, with a square microfacet) on Pd(111)", "note": "This metal is nearly magnetic, and spin wasn't tried, so r²SCAN+rVV10's values may not be of its lowest state.", "r²SCAN+rVV10": 0.01, "PBEsol": -0.03, "RPBE": 0.04}, {"member": "the A step (close-packed, with a square microfacet) on Ru(0001)", "r²SCAN+rVV10": -0.26, "PBEsol": -0.31, "RPBE": -0.26}, {"member": "the B step (close-packed, with a triangular microfacet) on Al(111)", "r²SCAN+rVV10": -0.31, "PBEsol": -0.26, "RPBE": -0.31}, {"member": "the B step (close-packed, with a triangular microfacet) on Cu(111)", "note": "The binding is unusually sensitive to the k-mesh.", "r²SCAN+rVV10": -0.13, "PBEsol": -0.13, "RPBE": -0.1}, {"member": "the B step (close-packed, with a triangular microfacet) on Ir(111)", "r²SCAN+rVV10": -0.62, "PBEsol": -0.66, "RPBE": -0.56}, {"member": "the B step (close-packed, with a triangular microfacet) on Pd(111)", "note": "This metal is nearly magnetic, and spin wasn't tried, so r²SCAN+rVV10's values may not be of its lowest state.", "r²SCAN+rVV10": -0.06, "PBEsol": -0.09, "RPBE": -0.05}, {"member": "the B step (close-packed, with a triangular microfacet) on Rh(111)", "note": "This metal is nearly magnetic, and spin wasn't tried, so r²SCAN+rVV10's values may not be of its lowest state.", "r²SCAN+rVV10": -0.32, "PBEsol": -0.36, "RPBE": -0.29}, {"member": "the B step (close-packed, with a triangular microfacet) on Ru(0001)", "r²SCAN+rVV10": -0.21, "PBEsol": -0.26, "RPBE": -0.22}, {"member": "the B step (close-packed, with a triangular microfacet) on fcc Co(111)", "r²SCAN+rVV10": -0.38, "PBEsol": -0.34, "RPBE": -0.33}, {"member": "the step along [011] on Cu(100)", "r²SCAN+rVV10": -0.08, "PBEsol": -0.08, "RPBE": -0.08}, {"member": "the step along [1-11] on Mo(110)", "r²SCAN+rVV10": -0.14, "PBEsol": -0.13, "RPBE": -0.12}, {"member": "the step along [1-11] on W(110)", "r²SCAN+rVV10": -0.28, "PBEsol": -0.25, "RPBE": -0.24}], "agreement": {"margin": 0.05, "all methods": {"on_each_member's_sign": {"agree": 11, "disagree": 0, "too_close_to_tell": 2}, "on_each_pair's_order": {"agree": 55, "disagree": 0, "too_close_to_tell": 23}}, "PBEsol against r²SCAN+rVV10": {"on_each_member's_sign": {"agree": 12, "disagree": 0, "too_close_to_tell": 1}, "on_each_pair's_order": {"agree": 56, "disagree": 0, "too_close_to_tell": 22}, "mean_difference": -0.00923, "mean_absolute_difference_as_percent_of_the_mean_size": 13.1, "mean_absolute_difference_in_changes_between_members_as_percent_of_their_mean_size": 21.6}, "RPBE against r²SCAN+rVV10": {"on_each_member's_sign": {"agree": 11, "disagree": 0, "too_close_to_tell": 2}, "on_each_pair's_order": {"agree": 59, "disagree": 0, "too_close_to_tell": 19}, "mean_difference": 0.0223, "mean_absolute_difference_as_percent_of_the_mean_size": 10.7, "mean_absolute_difference_in_changes_between_members_as_percent_of_their_mean_size": 13.2}}}, {"quantity": "the energy in the foot, relative to that in the terrace, in eV", "methods_and_checks": [{"for": ["the A step (close-packed, with a square microfacet) on Cu(111)", "the B step (close-packed, with a triangular microfacet) on Cu(111)", "the step along [011] on Cu(100)"], "about": "Single points in VASP on PBEsol's structures, each stretched to the method's own bulk lattice, at 0 K and with no reconstruction. The k-mesh is about 1.4 times as dense each way as our usual one. The method missed our check of whether guests gather at steps: r²SCAN+rVV10 matched 27 of 29 observations on our usual k-mesh, but so does always guessing steps. The cell's size is the largest numerical error that we found. In PBEsol tests of guests on Cu, Mo and Ru, terraces about 1.5 times as wide moved the binding by 0.01 to 0.12 eV, which is 5 to 40% of those over 0.1 eV."}, {"for": ["the A step (close-packed, with a square microfacet) on Pd(111)", "the A step (close-packed, with a square microfacet) on Ru(0001)", "the B step (close-packed, with a triangular microfacet) on Ir(111)", "the B step (close-packed, with a triangular microfacet) on Pd(111)", "the B step (close-packed, with a triangular microfacet) on Rh(111)", "the B step (close-packed, with a triangular microfacet) on Ru(0001)", "the step along [1-11] on Mo(110)", "the step along [1-11] on W(110)"], "about": "Single points in VASP on PBEsol's structures, each stretched to the method's own bulk lattice, at 0 K and with no reconstruction. The method missed our check of whether guests gather at steps: r²SCAN+rVV10 matched 27 of 29 observations on our usual k-mesh, but so does always guessing steps. The cell's size is the largest numerical error that we found. In PBEsol tests of guests on Cu, Mo and Ru, terraces about 1.5 times as wide moved the binding by 0.01 to 0.12 eV, which is 5 to 40% of those over 0.1 eV."}, {"for": ["the B step (close-packed, with a triangular microfacet) on Al(111)"], "about": "Single points in VASP on PBEsol's structures, each stretched to the method's own bulk lattice, at 0 K and with no reconstruction. The k-mesh is about 1.7 times as dense each way as our usual one. The method missed our check of whether guests gather at steps: r²SCAN+rVV10 matched 27 of 29 observations on our usual k-mesh, but so does always guessing steps. The cell's size is the largest numerical error that we found. In PBEsol tests of guests on Cu, Mo and Ru, terraces about 1.5 times as wide moved the binding by 0.01 to 0.12 eV, which is 5 to 40% of those over 0.1 eV."}, {"for": ["the B step (close-packed, with a triangular microfacet) on fcc Co(111)"], "about": "Single points in VASP on PBEsol's structures, each stretched to the method's own bulk lattice, at 0 K and with no reconstruction. The method missed our check of whether guests gather at steps: r²SCAN+rVV10 matched 27 of 29 observations on our usual k-mesh, but so does always guessing steps. The cell's size is the largest numerical error that we found. In PBEsol tests of guests on Cu, Mo and Ru, terraces about 1.5 times as wide moved the binding by 0.01 to 0.12 eV, which is 5 to 40% of those over 0.1 eV. For cobalt, r²SCAN+rVV10 may be unreliable. Unlike PBEsol, RPBE and the LDA, it puts the fcc crystal below the hcp one in our runs, and its energies of steps on fcc Co(100) are 53 to 71% above PBEsol's."}], "members": [{"member": "the A step (close-packed, with a square microfacet) on Cu(111)", "note": "The binding is unusually sensitive to the k-mesh.", "r²SCAN+rVV10": 0.3, "PBEsol": 0.26, "RPBE": 0.25}, {"member": "the A step (close-packed, with a square microfacet) on Pd(111)", "note": "This metal is nearly magnetic, and spin wasn't tried, so r²SCAN+rVV10's values may not be of its lowest state.", "r²SCAN+rVV10": 0.13, "PBEsol": 0.11, "RPBE": 0.07}, {"member": "the A step (close-packed, with a square microfacet) on Ru(0001)", "r²SCAN+rVV10": 0.77, "PBEsol": 0.77, "RPBE": 0.7}, {"member": "the B step (close-packed, with a triangular microfacet) on Al(111)", "r²SCAN+rVV10": 0.42, "PBEsol": 0.35, "RPBE": 0.41}, {"member": "the B step (close-packed, with a triangular microfacet) on Cu(111)", "note": "The binding is unusually sensitive to the k-mesh.", "r²SCAN+rVV10": 0.79, "PBEsol": 0.72, "RPBE": 0.62}, {"member": "the B step (close-packed, with a triangular microfacet) on Ir(111)", "r²SCAN+rVV10": 1.37, "PBEsol": 1.41, "RPBE": 1.3}, {"member": "the B step (close-packed, with a triangular microfacet) on Pd(111)", "note": "This metal is nearly magnetic, and spin wasn't tried, so r²SCAN+rVV10's values may not be of its lowest state.", "r²SCAN+rVV10": 0.13, "PBEsol": 0.16, "RPBE": 0.05}, {"member": "the B step (close-packed, with a triangular microfacet) on Rh(111)", "note": "This metal is nearly magnetic, and spin wasn't tried, so r²SCAN+rVV10's values may not be of its lowest state.", "r²SCAN+rVV10": 0.94, "PBEsol": 0.99, "RPBE": 0.83}, {"member": "the B step (close-packed, with a triangular microfacet) on Ru(0001)", "r²SCAN+rVV10": 1.62, "PBEsol": 1.63, "RPBE": 1.5}, {"member": "the B step (close-packed, with a triangular microfacet) on fcc Co(111)", "r²SCAN+rVV10": 1.53, "PBEsol": 1.44, "RPBE": 1.35}, {"member": "the step along [011] on Cu(100)", "r²SCAN+rVV10": 0.28, "PBEsol": 0.27, "RPBE": 0.22}, {"member": "the step along [1-11] on Mo(110)", "r²SCAN+rVV10": 1.28, "PBEsol": 1.23, "RPBE": 1.23}, {"member": "the step along [1-11] on W(110)", "r²SCAN+rVV10": 1.55, "PBEsol": 1.46, "RPBE": 1.45}], "agreement": {"margin": 0.05, "all methods": {"on_each_member's_sign": {"agree": 12, "disagree": 0, "too_close_to_tell": 1}, "on_each_pair's_order": {"agree": 71, "disagree": 0, "too_close_to_tell": 7}}, "PBEsol against r²SCAN+rVV10": {"on_each_member's_sign": {"agree": 13, "disagree": 0}, "on_each_pair's_order": {"agree": 72, "disagree": 0, "too_close_to_tell": 6}, "mean_difference": -0.0238, "mean_absolute_difference_as_percent_of_the_mean_size": 5.1, "mean_absolute_difference_in_changes_between_members_as_percent_of_their_mean_size": 8.6}, "RPBE against r²SCAN+rVV10": {"on_each_member's_sign": {"agree": 12, "disagree": 0, "too_close_to_tell": 1}, "on_each_pair's_order": {"agree": 72, "disagree": 0, "too_close_to_tell": 6}, "mean_difference": -0.0869, "mean_absolute_difference_as_percent_of_the_mean_size": 10.2, "mean_absolute_difference_in_changes_between_members_as_percent_of_their_mean_size": 8.2}}}, {"quantity": "the energy added against the step, relative to that in the terrace, in eV", "methods_and_checks": [{"for": ["the A step (close-packed, with a square microfacet) on Cu(111)", "the B step (close-packed, with a triangular microfacet) on Cu(111)", "the step along [011] on Cu(100)"], "about": "Single points in VASP on PBEsol's structures, each stretched to the method's own bulk lattice, at 0 K and with no reconstruction. The k-mesh is about 1.4 times as dense each way as our usual one. The method missed our check of whether guests gather at steps: r²SCAN+rVV10 matched 27 of 29 observations on our usual k-mesh, but so does always guessing steps. The cell's size is the largest numerical error that we found. In PBEsol tests of guests on Cu, Mo and Ru, terraces about 1.5 times as wide moved the binding by 0.01 to 0.12 eV, which is 5 to 40% of those over 0.1 eV."}, {"for": ["the A step (close-packed, with a square microfacet) on Pd(111)", "the A step (close-packed, with a square microfacet) on Ru(0001)", "the B step (close-packed, with a triangular microfacet) on Ir(111)", "the B step (close-packed, with a triangular microfacet) on Pd(111)", "the B step (close-packed, with a triangular microfacet) on Rh(111)", "the B step (close-packed, with a triangular microfacet) on Ru(0001)", "the step along [1-11] on Mo(110)", "the step along [1-11] on W(110)"], "about": "Single points in VASP on PBEsol's structures, each stretched to the method's own bulk lattice, at 0 K and with no reconstruction. The method missed our check of whether guests gather at steps: r²SCAN+rVV10 matched 27 of 29 observations on our usual k-mesh, but so does always guessing steps. The cell's size is the largest numerical error that we found. In PBEsol tests of guests on Cu, Mo and Ru, terraces about 1.5 times as wide moved the binding by 0.01 to 0.12 eV, which is 5 to 40% of those over 0.1 eV."}, {"for": ["the B step (close-packed, with a triangular microfacet) on Al(111)"], "about": "Single points in VASP on PBEsol's structures, each stretched to the method's own bulk lattice, at 0 K and with no reconstruction. The k-mesh is about 1.7 times as dense each way as our usual one. The method missed our check of whether guests gather at steps: r²SCAN+rVV10 matched 27 of 29 observations on our usual k-mesh, but so does always guessing steps. The cell's size is the largest numerical error that we found. In PBEsol tests of guests on Cu, Mo and Ru, terraces about 1.5 times as wide moved the binding by 0.01 to 0.12 eV, which is 5 to 40% of those over 0.1 eV."}, {"for": ["the B step (close-packed, with a triangular microfacet) on fcc Co(111)"], "about": "Single points in VASP on PBEsol's structures, each stretched to the method's own bulk lattice, at 0 K and with no reconstruction. The method missed our check of whether guests gather at steps: r²SCAN+rVV10 matched 27 of 29 observations on our usual k-mesh, but so does always guessing steps. The cell's size is the largest numerical error that we found. In PBEsol tests of guests on Cu, Mo and Ru, terraces about 1.5 times as wide moved the binding by 0.01 to 0.12 eV, which is 5 to 40% of those over 0.1 eV. For cobalt, r²SCAN+rVV10 may be unreliable. Unlike PBEsol, RPBE and the LDA, it puts the fcc crystal below the hcp one in our runs, and its energies of steps on fcc Co(100) are 53 to 71% above PBEsol's."}], "members": [{"member": "the A step (close-packed, with a square microfacet) on Cu(111)", "note": "The binding is unusually sensitive to the k-mesh.", "r²SCAN+rVV10": 0.05, "PBEsol": 0.06, "RPBE": 0.02}, {"member": "the A step (close-packed, with a square microfacet) on Pd(111)", "note": "This metal is nearly magnetic, and spin wasn't tried, so r²SCAN+rVV10's values may not be of its lowest state.", "r²SCAN+rVV10": 0.29, "PBEsol": 0.26, "RPBE": 0.28}, {"member": "the A step (close-packed, with a square microfacet) on Ru(0001)", "r²SCAN+rVV10": -0.18, "PBEsol": -0.24, "RPBE": -0.23}, {"member": "the B step (close-packed, with a triangular microfacet) on Al(111)", "r²SCAN+rVV10": -0.26, "PBEsol": -0.21, "RPBE": -0.3}, {"member": "the B step (close-packed, with a triangular microfacet) on Cu(111)", "note": "The binding is unusually sensitive to the k-mesh.", "r²SCAN+rVV10": 0.09, "PBEsol": 0.1, "RPBE": 0.07}, {"member": "the B step (close-packed, with a triangular microfacet) on Ir(111)", "r²SCAN+rVV10": -0.34, "PBEsol": -0.42, "RPBE": -0.36}, {"member": "the B step (close-packed, with a triangular microfacet) on Pd(111)", "note": "This metal is nearly magnetic, and spin wasn't tried, so r²SCAN+rVV10's values may not be of its lowest state.", "r²SCAN+rVV10": 0.34, "PBEsol": 0.3, "RPBE": 0.3}, {"member": "the B step (close-packed, with a triangular microfacet) on Rh(111)", "note": "This metal is nearly magnetic, and spin wasn't tried, so r²SCAN+rVV10's values may not be of its lowest state.", "r²SCAN+rVV10": -0.02, "PBEsol": -0.08, "RPBE": -0.06}, {"member": "the B step (close-packed, with a triangular microfacet) on Ru(0001)", "r²SCAN+rVV10": 0.17, "PBEsol": 0.06, "RPBE": 0.06}, {"member": "the B step (close-packed, with a triangular microfacet) on fcc Co(111)", "r²SCAN+rVV10": -0.17, "PBEsol": -0.13, "RPBE": -0.16}, {"member": "the step along [011] on Cu(100)", "r²SCAN+rVV10": 0.06, "PBEsol": 0.08, "RPBE": 0.0}, {"member": "the step along [1-11] on Mo(110)", "r²SCAN+rVV10": -0.03, "PBEsol": -0.05, "RPBE": -0.08}, {"member": "the step along [1-11] on W(110)", "r²SCAN+rVV10": -0.36, "PBEsol": -0.36, "RPBE": -0.38}], "agreement": {"margin": 0.05, "all methods": {"on_each_member's_sign": {"agree": 9, "disagree": 0, "too_close_to_tell": 4}, "on_each_pair's_order": {"agree": 66, "disagree": 0, "too_close_to_tell": 12}}, "PBEsol against r²SCAN+rVV10": {"on_each_member's_sign": {"agree": 10, "disagree": 0, "too_close_to_tell": 3}, "on_each_pair's_order": {"agree": 66, "disagree": 0, "too_close_to_tell": 12}, "mean_difference": -0.0208, "mean_absolute_difference_as_percent_of_the_mean_size": 22.5, "mean_absolute_difference_in_changes_between_members_as_percent_of_their_mean_size": 21.3}, "RPBE against r²SCAN+rVV10": {"on_each_member's_sign": {"agree": 9, "disagree": 0, "too_close_to_tell": 4}, "on_each_pair's_order": {"agree": 69, "disagree": 0, "too_close_to_tell": 9}, "mean_difference": -0.0369, "mean_absolute_difference_as_percent_of_the_mean_size": 21.2, "mean_absolute_difference_in_changes_between_members_as_percent_of_their_mean_size": 11.8}}}, {"quantity": "the energy added on the terrace, relative to that in the terrace, in eV", "methods_and_checks": [{"for": ["the A step (close-packed, with a square microfacet) on Cu(111)", "the B step (close-packed, with a triangular microfacet) on Cu(111)", "the step along [011] on Cu(100)"], "about": "Single points in VASP on PBEsol's structures, each stretched to the method's own bulk lattice, at 0 K and with no reconstruction. The k-mesh is about 1.4 times as dense each way as our usual one. The method missed our check of whether guests gather at steps: r²SCAN+rVV10 matched 27 of 29 observations on our usual k-mesh, but so does always guessing steps. The cell's size is the largest numerical error that we found. In PBEsol tests of guests on Cu, Mo and Ru, terraces about 1.5 times as wide moved the binding by 0.01 to 0.12 eV, which is 5 to 40% of those over 0.1 eV."}, {"for": ["the A step (close-packed, with a square microfacet) on Pd(111)", "the A step (close-packed, with a square microfacet) on Ru(0001)", "the B step (close-packed, with a triangular microfacet) on Ir(111)", "the B step (close-packed, with a triangular microfacet) on Pd(111)", "the B step (close-packed, with a triangular microfacet) on Rh(111)", "the B step (close-packed, with a triangular microfacet) on Ru(0001)", "the step along [1-11] on Mo(110)", "the step along [1-11] on W(110)"], "about": "Single points in VASP on PBEsol's structures, each stretched to the method's own bulk lattice, at 0 K and with no reconstruction. The method missed our check of whether guests gather at steps: r²SCAN+rVV10 matched 27 of 29 observations on our usual k-mesh, but so does always guessing steps. The cell's size is the largest numerical error that we found. In PBEsol tests of guests on Cu, Mo and Ru, terraces about 1.5 times as wide moved the binding by 0.01 to 0.12 eV, which is 5 to 40% of those over 0.1 eV."}, {"for": ["the B step (close-packed, with a triangular microfacet) on Al(111)"], "about": "Single points in VASP on PBEsol's structures, each stretched to the method's own bulk lattice, at 0 K and with no reconstruction. The k-mesh is about 1.7 times as dense each way as our usual one. The method missed our check of whether guests gather at steps: r²SCAN+rVV10 matched 27 of 29 observations on our usual k-mesh, but so does always guessing steps. The cell's size is the largest numerical error that we found. In PBEsol tests of guests on Cu, Mo and Ru, terraces about 1.5 times as wide moved the binding by 0.01 to 0.12 eV, which is 5 to 40% of those over 0.1 eV."}, {"for": ["the B step (close-packed, with a triangular microfacet) on fcc Co(111)"], "about": "Single points in VASP on PBEsol's structures, each stretched to the method's own bulk lattice, at 0 K and with no reconstruction. The method missed our check of whether guests gather at steps: r²SCAN+rVV10 matched 27 of 29 observations on our usual k-mesh, but so does always guessing steps. The cell's size is the largest numerical error that we found. In PBEsol tests of guests on Cu, Mo and Ru, terraces about 1.5 times as wide moved the binding by 0.01 to 0.12 eV, which is 5 to 40% of those over 0.1 eV. For cobalt, r²SCAN+rVV10 may be unreliable. Unlike PBEsol, RPBE and the LDA, it puts the fcc crystal below the hcp one in our runs, and its energies of steps on fcc Co(100) are 53 to 71% above PBEsol's."}], "members": [{"member": "the A step (close-packed, with a square microfacet) on Cu(111)", "note": "The binding is unusually sensitive to the k-mesh.", "r²SCAN+rVV10": 0.6, "PBEsol": 0.63, "RPBE": 0.38}, {"member": "the A step (close-packed, with a square microfacet) on Pd(111)", "note": "This metal is nearly magnetic, and spin wasn't tried, so r²SCAN+rVV10's values may not be of its lowest state.", "r²SCAN+rVV10": 1.08, "PBEsol": 1.07, "RPBE": 0.88}, {"member": "the A step (close-packed, with a square microfacet) on Ru(0001)", "r²SCAN+rVV10": 0.81, "PBEsol": 0.74, "RPBE": 0.55}, {"member": "the B step (close-packed, with a triangular microfacet) on Al(111)", "r²SCAN+rVV10": 0.25, "PBEsol": 0.32, "RPBE": 0.06}, {"member": "the B step (close-packed, with a triangular microfacet) on Cu(111)", "note": "The binding is unusually sensitive to the k-mesh.", "r²SCAN+rVV10": 0.62, "PBEsol": 0.64, "RPBE": 0.4}, {"member": "the B step (close-packed, with a triangular microfacet) on Ir(111)", "r²SCAN+rVV10": 0.42, "PBEsol": 0.36, "RPBE": 0.16}, {"member": "the B step (close-packed, with a triangular microfacet) on Pd(111)", "note": "This metal is nearly magnetic, and spin wasn't tried, so r²SCAN+rVV10's values may not be of its lowest state.", "r²SCAN+rVV10": 1.08, "PBEsol": 1.06, "RPBE": 0.84}, {"member": "the B step (close-packed, with a triangular microfacet) on Rh(111)", "note": "This metal is nearly magnetic, and spin wasn't tried, so r²SCAN+rVV10's values may not be of its lowest state.", "r²SCAN+rVV10": 0.71, "PBEsol": 0.66, "RPBE": 0.47}, {"member": "the B step (close-packed, with a triangular microfacet) on Ru(0001)", "r²SCAN+rVV10": 0.81, "PBEsol": 0.74, "RPBE": 0.55}, {"member": "the B step (close-packed, with a triangular microfacet) on fcc Co(111)", "r²SCAN+rVV10": 0.32, "PBEsol": 0.38, "RPBE": 0.13}, {"member": "the step along [011] on Cu(100)", "r²SCAN+rVV10": 0.43, "PBEsol": 0.45, "RPBE": 0.26}, {"member": "the step along [1-11] on Mo(110)", "r²SCAN+rVV10": 0.76, "PBEsol": 0.71, "RPBE": 0.53}, {"member": "the step along [1-11] on W(110)", "r²SCAN+rVV10": 0.42, "PBEsol": 0.4, "RPBE": 0.23}], "agreement": {"margin": 0.05, "all methods": {"on_each_member's_sign": {"agree": 13, "disagree": 0}, "on_each_pair's_order": {"agree": 64, "disagree": 0, "too_close_to_tell": 14}}, "PBEsol against r²SCAN+rVV10": {"on_each_member's_sign": {"agree": 13, "disagree": 0}, "on_each_pair's_order": {"agree": 64, "disagree": 0, "too_close_to_tell": 14}, "mean_difference": -0.0115, "mean_absolute_difference_as_percent_of_the_mean_size": 6.6, "mean_absolute_difference_in_changes_between_members_as_percent_of_their_mean_size": 18.0}, "RPBE against r²SCAN+rVV10": {"on_each_member's_sign": {"agree": 13, "disagree": 0}, "on_each_pair's_order": {"agree": 68, "disagree": 0, "too_close_to_tell": 10}, "mean_difference": -0.221, "mean_absolute_difference_as_percent_of_the_mean_size": 34.5, "mean_absolute_difference_in_changes_between_members_as_percent_of_their_mean_size": 11.5}}}]}